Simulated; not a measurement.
{"material": "I4/mmm Ca₄P₂O(001) on P4/nmm NdSF(001)", "family": "junctions of semiconductors and insulators", "design": {"substrate": "NdSF", "film": "Ca4P2O", "fit": 1}, "method": "One abrupt interface between two stoichiometric slabs in vacuum, at 0 K, with the film strained to the substrate. Indices are on the axes of each space group's standard setting. Each crystal was relaxed beforehand in r²SCAN+rVV10 in VASP. The learned potential PET-MAD ranked its faces and endings, and with D3 chose the arrangement, and but for magnetic metals and some other magnets set the film's thinning and inner displacements and each slab's far face, which DFT holds as they are. r²SCAN+rVV10 in our DFT code (PAW, 480 eV, dipole correction) relaxed up to 6 Å on each side of the interface, and the same atoms of each slab alone, for up to three pairs of endings. The values are those of the pair with the highest work of separation less the cost of its two cuts, which is the potential's less what the bare slabs gain in DFT. Band edges are those of the unstrained bulk crystals in HSE06, plus any spin–orbit shift from r²SCAN in VASP, lined up by the atoms' potentials in each slab's middle, and followed to the interface along any field there.", "check_against_measurements": {"summary": "The valence offsets were compared with published measurements on 103 pairs, whatever face was measured, and the conduction offsets on 40, many of them derived from measured gaps. They were 0.91 and 0.93 eV off (root mean square). Half of the valence offsets were within 0.38 eV, but 19 missed by over 1 eV, and the worst by 3.9 eV. Sorted afterwards, those with a face that is said to be made neutral by a partly filled plane, or with a warning of a field, did no better than predicting no change, and those with a gap of over 6 eV were about 1.2 eV off. The work and the dipole are unchecked. About a fifth of the library was added after this comparison: most of its magnets, ordered alloys and semimetals, every crystal of over 24 atoms, and those with Pr, Nd or a noble gas.", "properties": {"valence offset": {"bar": "missed, with a mean error in a change of 0.92 eV, against a bar of 0.35 and 1.76 for predicting no change", "least_change_taken_as_resolved": "0.95 eV"}, "conduction offset": {"bar": "missed, with a mean error in a change of 0.70 eV, against a bar of 0.35 and 1.42 for predicting no change", "least_change_taken_as_resolved": "0.95 eV"}}}, "known_limit": "Our DFT code often warns that a k-mesh, which is shifted off Γ, lacks the crystal's symmetry. For 107 bulk crystals with that warning, the HSE06 gaps were within 0.1 eV of VASP's. Its effect on the slabs is untested.", "warnings": ["The 4f electrons of Nd are held in the core, as for a trivalent atom, by pslibrary's PAW files with an added f projector that was set by agreement with VASP.", "In real NdSF, 4f levels can lie inside this gap, which may then be narrower, and neither code has them.", "Nothing tests how far the two crystals would react in time, or whether this interface could be grown. Other faces, endings or oxygen contents can give very different values."], "caution": "Some of these results are doubtful; see the notes after them.", "substrate": {"formula": "NdSF", "space_group": "P4/nmm", "lattice_lengths_A": [3.932, 3.932, 6.899], "face": "(001)", "cells_in_the_ending": 1, "outer_planes_before_relaxing": "S, Nd at 0.9 Å, F₂ at 2.4 Å", "on_the_relaxed_bare_face": "each element's outermost atom lies at a depth of 0.0 Å for S, 0.9 Å for Nd and 2.5 Å for F", "hse06_gap_eV": 2.05, "r2scan_rvv10_gap_without_spin_orbit_coupling_eV": 1.61, "spin_orbit_coupling_included": true, "bare_ionisation_energy_eV": 6.93, "bare_electron_affinity_eV": 4.88}, "film": {"formula": "Ca4P2O", "space_group": "I4/mmm", "lattice_lengths_A": [4.483, 4.483, 15.008], "face": "(001)", "cells_in_the_ending": 1, "outer_planes_before_relaxing": "Ca, P at 0.6 Å, Ca₂O at 2.6 Å", "on_the_relaxed_bare_face": "each element's outermost atom lies at a depth of 0.0 Å for Ca, 0.5 Å for P and 2.5 Å for O", "note": "The lattice lengths are the unstrained crystal's, and the bare levels the strained film's.", "hse06_gap_eV": 2.04, "r2scan_rvv10_gap_without_spin_orbit_coupling_eV": 1.58, "spin_orbit_coupling_included": false, "bare_ionisation_energy_eV": 3.82, "bare_electron_affinity_eV": 1.79}, "fit": "4 cells of Ca₄P₂O(001) on 5 of NdSF(001), with [100] along [120], in 77.3 Å² and 174 atoms; the film is strained by −1.9% and −1.9% in the plane and +1.1% along its normal", "values": {"valence_offset_eV": 1.95, "conduction_offset_eV": 1.93, "work_of_separation_J_per_m2": 0.5, "shortest_distance_across_A": 2.92, "interface_dipole_eV": -1.16, "alignment": "staggered (type II), with the lower conduction edge in NdSF and the higher valence edge in Ca₄P₂O"}, "standard_errors": {"valence_offset_eV": 0.2, "conduction_offset_eV": 0.2, "interface_dipole_eV": 0.2}, "definitions": {"valence_offset_eV": "The film's valence edge less the substrate's.", "conduction_offset_eV": "The film's conduction edge less the substrate's.", "work_of_separation_J_per_m2": "The energy to part the interface into two relaxed slabs, with the film still strained.", "shortest_distance_across_A": "The shortest distance between an atom of the substrate and one of the film.", "interface_dipole_eV": "How far joining raises the film's levels against the substrate's, from where a common vacuum level puts them.", "standard_errors": "Rough allowances for tied endings, a field in a slab, charge in r²SCAN's bands or a semimetal's gap on the k-mesh. They aren't statistical, and leave out the method's own error."}, "search": ["the learned potential PET-MAD, with D3's dispersion, relaxed 32 placings, and has a work of separation of 0.65 J/m² for this one", "NdSF ends, before relaxing and in one cell of its face, in S, Nd at 0.9 Å, F₂ at 2.4 Å", "Ca₄P₂O ends, before relaxing and in one cell of its face, in Ca, P at 0.6 Å, Ca₂O at 2.6 Å", "the potential has no spin, and was given La in place of Nd"], "other_endings": [], "bonding": "shortest distance across 2.92 Å (Ca–S, the film's atom first); contacts within 1.17 times their covalent radii and 0.7 Å of both atoms' shortest: Ca–S 5.2 per nm² at 2.92–3.13 Å", "structure": {"cell_A": [[3.932, 7.864, 0.0], [-7.864, 3.932, 0.0], [0.0, 0.0, 56.0]], "symbols": "S Nd F F Nd S S Nd F F Nd S S Nd F F Nd S S Nd F F Nd S S Nd F F Nd S S Nd F F Nd S S Nd F F Nd S S Nd F F Nd S S Nd F F Nd S S Nd F F Nd S S Nd F F Nd S S Nd F F Nd S S Nd F F Nd S S Nd F F Nd S S Nd F F Nd S Ca P Ca Ca O P Ca Ca P Ca Ca O P Ca Ca P Ca Ca O P Ca Ca P Ca Ca O P Ca Ca P Ca Ca O P Ca Ca P Ca Ca O P Ca Ca P Ca Ca O P Ca Ca P Ca Ca O P Ca Ca P Ca Ca O P Ca Ca P Ca Ca O P Ca Ca P Ca Ca O P Ca Ca P Ca Ca O P Ca", "substrate_atoms": 90, "positions_from_the_learned_potential_A": [[-1.96, 3.93, 6.78], [-3.93, 5.89, 7.73], [-3.93, 3.93, 9.39], [-1.96, 5.89, 9.39], [-1.97, 3.93, 11.03], [-3.93, 5.9, 11.93], [-1.97, 3.93, 13.98], [-3.93, 5.9, 14.83], [-3.93, 3.93, 16.41], [-1.97, 5.9, 16.41], [-1.97, 3.93, 17.98], [-3.93, 5.9, 18.83], [-1.97, 3.93, 20.88], [-3.92, 5.91, 21.75], [-3.92, 3.92, 23.46], [-1.99, 5.9, 23.51], [-1.98, 3.9, 25.04], [-4.02, 5.91, 26.1], [-1.96, 7.86, 6.78], [-3.93, 9.82, 7.73], [-3.93, 7.86, 9.39], [-1.96, 9.83, 9.39], [-1.97, 7.86, 11.03], [-3.93, 9.83, 11.93], [-1.97, 7.86, 13.98], [-3.93, 9.83, 14.83], [-3.93, 7.86, 16.41], [-1.97, 9.83, 16.41], [-1.97, 7.86, 17.98], [-3.93, 9.83, 18.83], [-1.97, 7.86, 20.88], [-3.92, 9.81, 21.73], [-3.92, 7.88, 23.51], [-1.93, 9.81, 23.48], [-1.95, 7.85, 25.24], [-3.85, 9.93, 26.09], [-5.89, 3.93, 6.78], [0.01, 1.96, 7.73], [-3.93, 11.79, 9.39], [-5.89, 5.89, 9.39], [-5.9, 3.93, 11.03], [0.0, 1.97, 11.93], [-5.9, 3.93, 13.98], [0.0, 1.97, 14.83], [0.0, 0.0, 16.41], [-5.9, 5.9, 16.41], [-5.9, 3.93, 17.98], [0.0, 1.97, 18.83], [-5.9, 3.93, 20.88], [0.0, 1.98, 21.72], [-3.92, 11.78, 23.39], [-5.88, 5.92, 23.42], [-5.9, 3.95, 24.94], [-0.03, 1.97, 25.94], [-5.89, 7.86, 6.78], [0.01, 5.89, 7.73], [0.01, 3.93, 9.39], [1.97, 5.89, 9.39], [-5.9, 7.86, 11.03], [0.0, 5.9, 11.93], [1.97, 3.93, 13.98], [0.0, 5.9, 14.83], [0.0, 3.93, 16.41], [1.97, 5.9, 16.41], [1.97, 3.93, 17.98], [0.0, 5.9, 18.83], [1.97, 3.93, 20.88], [-0.01, 5.9, 21.74], [-0.0, 3.95, 23.43], [1.98, 5.88, 23.45], [1.95, 3.94, 25.04], [-0.0, 5.82, 26.12], [1.97, 7.86, 6.78], [0.01, 9.82, 7.73], [0.01, 7.86, 9.39], [-1.96, 1.96, 9.39], [1.97, 7.86, 11.03], [-3.93, 1.97, 11.93], [1.97, 7.86, 13.98], [-3.93, 1.97, 14.83], [0.0, 7.86, 16.41], [-1.97, 1.97, 16.41], [1.97, 7.86, 17.98], [-3.93, 1.97, 18.83], [1.97, 7.86, 20.88], [-0.01, 9.82, 21.73], [-0.02, 7.83, 23.48], [-1.99, 1.97, 23.4], [1.99, 7.87, 24.92], [0.08, 9.75, 26.1], [-0.67, 4.65, 49.22], [2.28, 5.62, 48.76], [1.29, 3.66, 46.67], [0.31, 6.61, 46.67], [-0.67, 4.64, 46.71], [2.28, 5.63, 44.59], [-2.64, 10.54, 44.03], [2.28, 5.63, 41.71], [-0.67, 4.64, 41.15], [0.31, 6.61, 39.08], [1.3, 3.66, 39.08], [2.28, 5.63, 39.07], [-0.67, 4.64, 37.0], [2.28, 5.63, 36.44], [-0.67, 4.64, 34.12], [2.28, 5.63, 33.56], [1.29, 3.63, 31.48], [0.35, 6.61, 31.46], [-0.65, 4.66, 31.59], [2.25, 5.58, 29.42], [-2.81, 10.47, 28.79], [1.29, 8.58, 49.22], [0.31, 1.69, 48.76], [3.26, 7.59, 46.67], [-1.65, 2.68, 46.67], [1.29, 8.57, 46.71], [0.31, 1.69, 44.59], [-4.6, 6.61, 44.03], [0.31, 1.69, 41.71], [1.3, 8.58, 41.15], [-1.65, 2.68, 39.08], [3.26, 7.59, 39.08], [0.31, 1.7, 39.07], [1.3, 8.57, 37.0], [0.31, 1.69, 36.44], [1.3, 8.58, 34.12], [0.31, 1.69, 33.56], [3.25, 7.61, 31.46], [-1.65, 2.69, 31.47], [1.28, 8.59, 31.57], [0.33, 1.66, 29.48], [-4.56, 6.48, 28.85], [-4.6, 6.61, 49.22], [-1.65, 7.59, 48.76], [-2.64, 5.63, 46.67], [-3.62, 8.58, 46.67], [-4.6, 6.61, 46.71], [-1.65, 7.59, 44.59], [1.3, 8.58, 44.03], [-1.65, 7.59, 41.71], [-4.6, 6.61, 41.15], [-3.62, 8.58, 39.08], [-2.64, 5.63, 39.08], [-1.65, 7.59, 39.07], [-4.6, 6.61, 37.0], [-1.65, 7.59, 36.44], [-4.6, 6.61, 34.12], [-1.65, 7.59, 33.56], [-2.61, 5.63, 31.48], [-3.65, 8.57, 31.47], [-4.59, 6.59, 31.57], [-1.68, 7.64, 29.31], [1.19, 8.77, 28.77], [-2.64, 10.55, 49.22], [-3.62, 3.66, 48.76], [-0.67, 9.56, 46.67], [-5.59, 4.64, 46.67], [-2.64, 10.54, 46.71], [-3.62, 3.66, 44.59], [-0.67, 4.64, 44.03], [-3.62, 3.66, 41.71], [-2.63, 10.54, 41.15], [-5.59, 4.64, 39.08], [-0.67, 9.56, 39.08], [-3.62, 3.66, 39.07], [-2.64, 10.54, 37.0], [-3.62, 3.66, 36.44], [-2.64, 10.54, 34.12], [-3.62, 3.66, 33.56], [-0.69, 9.56, 31.47], [-5.58, 4.62, 31.47], [-2.66, 10.53, 31.58], [-3.55, 3.69, 29.42], [-0.53, 4.72, 28.8]], "relaxed_positions_A": [[-1.96, 3.93, 6.78], [-3.93, 5.89, 7.73], [-3.93, 3.93, 9.39], [-1.96, 5.89, 9.39], [-1.97, 3.93, 11.03], [-3.93, 5.9, 11.93], [-1.97, 3.93, 13.98], [-3.93, 5.9, 14.83], [-3.93, 3.93, 16.41], [-1.97, 5.9, 16.41], [-1.97, 3.93, 17.98], [-3.93, 5.9, 18.83], [-1.97, 3.93, 20.88], [-3.92, 5.91, 21.72], [-3.93, 3.93, 23.35], [-1.99, 5.9, 23.37], [-1.97, 3.9, 24.85], [-4.01, 5.94, 25.88], [-1.96, 7.86, 6.78], [-3.93, 9.82, 7.73], [-3.93, 7.86, 9.39], [-1.96, 9.83, 9.39], [-1.97, 7.86, 11.03], [-3.93, 9.83, 11.93], [-1.97, 7.86, 13.98], [-3.93, 9.83, 14.83], [-3.93, 7.86, 16.41], [-1.97, 9.83, 16.41], [-1.97, 7.86, 17.98], [-3.93, 9.83, 18.83], [-1.97, 7.86, 20.88], [-3.91, 9.81, 21.72], [-3.91, 7.89, 23.37], [-1.92, 9.81, 23.35], [-1.94, 7.85, 25.03], [-3.82, 9.92, 25.88], [-5.89, 3.93, 6.78], [0.01, 1.96, 7.73], [-3.93, 11.79, 9.39], [-5.89, 5.89, 9.39], [-5.9, 3.93, 11.03], [0.0, 1.97, 11.93], [-5.9, 3.93, 13.98], [0.0, 1.97, 14.83], [0.0, 0.0, 16.41], [-5.9, 5.9, 16.41], [-5.9, 3.93, 17.98], [0.0, 1.97, 18.83], [-5.9, 3.93, 20.88], [0.0, 1.97, 21.7], [-3.91, 11.77, 23.28], [-5.87, 5.91, 23.3], [-5.89, 3.94, 24.83], [-0.02, 1.97, 25.69], [-5.89, 7.86, 6.78], [0.01, 5.89, 7.73], [0.01, 3.93, 9.39], [1.97, 5.89, 9.39], [-5.9, 7.86, 11.03], [0.0, 5.9, 11.93], [1.97, 3.93, 13.98], [0.0, 5.9, 14.83], [0.0, 3.93, 16.41], [1.97, 5.9, 16.41], [1.97, 3.93, 17.98], [0.0, 5.9, 18.83], [1.97, 3.93, 20.88], [-0.01, 5.9, 21.72], [-0.0, 3.96, 23.29], [1.98, 5.88, 23.35], [1.96, 3.93, 24.86], [-0.03, 5.79, 25.89], [1.97, 7.86, 6.78], [0.01, 9.82, 7.73], [0.01, 7.86, 9.39], [-1.96, 1.96, 9.39], [1.97, 7.86, 11.03], [-3.93, 1.97, 11.93], [1.97, 7.86, 13.98], [-3.93, 1.97, 14.83], [0.0, 7.86, 16.41], [-1.97, 1.97, 16.41], [1.97, 7.86, 17.98], [-3.93, 1.97, 18.83], [1.97, 7.86, 20.88], [-0.01, 9.82, 21.71], [-0.01, 7.81, 23.35], [-1.99, 1.95, 23.27], [1.99, 7.86, 24.8], [0.11, 9.72, 25.88], [-0.71, 4.68, 49.0], [2.24, 5.65, 48.55], [1.26, 3.69, 46.46], [0.28, 6.64, 46.46], [-0.71, 4.67, 46.5], [2.24, 5.66, 44.37], [-2.67, 10.57, 43.81], [2.24, 5.66, 41.49], [-0.7, 4.67, 40.93], [0.28, 6.64, 38.86], [1.26, 3.69, 38.86], [2.24, 5.66, 38.86], [-0.71, 4.67, 36.79], [2.24, 5.66, 36.23], [-0.7, 4.67, 33.91], [2.25, 5.66, 33.35], [1.27, 3.67, 31.27], [0.29, 6.65, 31.27], [-0.69, 4.69, 31.28], [2.23, 5.62, 29.23], [-2.83, 10.46, 28.67], [1.26, 8.61, 49.0], [0.28, 1.72, 48.55], [3.22, 7.62, 46.46], [-1.69, 2.71, 46.46], [1.26, 8.6, 46.5], [0.28, 1.72, 44.37], [-4.64, 6.64, 43.81], [0.28, 1.72, 41.49], [1.26, 8.61, 40.93], [-1.69, 2.71, 38.86], [3.23, 7.62, 38.86], [0.28, 1.73, 38.86], [1.26, 8.6, 36.79], [0.28, 1.72, 36.23], [1.26, 8.61, 33.91], [0.28, 1.72, 33.35], [3.22, 7.63, 31.25], [-1.67, 2.72, 31.26], [1.25, 8.62, 31.22], [0.3, 1.7, 29.27], [-4.56, 6.53, 28.68], [-4.64, 6.64, 49.0], [-1.69, 7.62, 48.55], [-2.67, 5.66, 46.46], [-3.66, 8.61, 46.46], [-4.64, 6.64, 46.5], [-1.69, 7.62, 44.37], [1.26, 8.61, 43.81], [-1.69, 7.62, 41.49], [-4.64, 6.64, 40.93], [-3.65, 8.61, 38.86], [-2.67, 5.66, 38.86], [-1.69, 7.62, 38.86], [-4.64, 6.64, 36.79], [-1.69, 7.62, 36.23], [-4.64, 6.64, 33.91], [-1.69, 7.62, 33.35], [-2.66, 5.65, 31.28], [-3.67, 8.6, 31.29], [-4.62, 6.62, 31.31], [-1.71, 7.65, 29.14], [1.14, 8.78, 28.68], [-2.67, 10.58, 49.0], [-3.66, 3.69, 48.55], [-0.71, 9.59, 46.46], [-5.62, 4.67, 46.46], [-2.67, 10.57, 46.5], [-3.65, 3.69, 44.37], [-0.71, 4.67, 43.81], [-3.65, 3.69, 41.49], [-2.67, 10.57, 40.93], [-5.62, 4.67, 38.86], [-0.7, 9.59, 38.86], [-3.65, 3.69, 38.86], [-2.67, 10.57, 36.79], [-3.65, 3.69, 36.23], [-2.67, 10.57, 33.91], [-3.65, 3.69, 33.35], [-0.72, 9.6, 31.28], [-5.62, 4.66, 31.26], [-2.69, 10.56, 31.27], [-3.61, 3.72, 29.23], [-0.58, 4.77, 28.66]], "largest_force_eV_per_A": 0.03}, "notes_on_the_results": {"warnings": ["The slab of NdSF carries a field, by which its levels are put 0.13 eV lower at the interface than in its middle. The values are less sure for that.", "In r²SCAN's narrower gaps the two crystals' bands overlap, so charge that passes between them may make the offsets too small."]}, "run_times": ["structure search with the learned potential PET-MAD and D3 (174 atoms): 120 s on 16 vCPUs (Intel Xeon).", "r²SCAN+rVV10 potentials and edges of a bulk crystal in our DFT code, 2 runs (6 to 7 atoms): 4 to 5 s each on 16 vCPUs (AMD EPYC).", "HSE06 band edges of a bulk crystal in our DFT code (6 atoms): 16 s on 16 vCPUs (AMD EPYC).", "HSE06 band edges of a bulk crystal in our DFT code (7 atoms): 6 s on 16 vCPUs (AMD EPYC).", "r²SCAN+rVV10 relaxation of a slab in our DFT code, 3 runs (84 to 174 atoms): 50 to 377 s each on 16 vCPUs (AMD EPYC, Intel Xeon).", "r²SCAN+rVV10 single point of a slab in our DFT code (174 atoms): 287 s on 60 vCPUs (Intel Xeon).", "r²SCAN+rVV10 single point of a slab in our DFT code, 2 runs (84 to 90 atoms): 38 to 175 s each on 16 vCPUs (AMD EPYC, Intel Xeon)."]}